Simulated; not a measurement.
{"property": "local vibrational modes of a defect", "host": "Hf₀.₅Zr₀.₅O₂ in hafnia's polar orthorhombic form, with Hf and Zr in alternate (001) planes", "formula": "HfZrO4", "defect": "Si on a site of Hf", "symbol": "Si_Hf", "charge": "-1", "space_group_of_the_host": "Pc", "series": ["Local modes of an atom on a site of Hf in Hf₀.₅Zr₀.₅O₂ in hafnia's polar orthorhombic form, with Hf and Zr in alternate (001) planes", "Local modes of Si_Hf in Hf₀.₅Zr₀.₅O₂ in hafnia's polar orthorhombic form, with Hf and Zr in alternate (001) planes, by charge", "Local modes of Si_Hf(-1) across hosts"], "method": "Every value is calculated by DFT, and not measured, in the plane-wave PAW program VASP 6.6.1, and is in the meta-GGA r²SCAN unless it's under another method's name. The cell has 96 sites, on the lattice of r²SCAN in our DFT code, with one mean-value k-point, a cutoff of 500 eV and the PAW files Hf_sv_GW, O_GW_new, Si and Zr_sv_GW. Its charge has a uniform background, and its forces no correction for that. Each run began with a rough one in PBEsol, from neutral atoms, whose mismatch in charge can set off a BRMIX warning there. The form and spin that it starts from were the lowest at this charge in HSE06, in a search of many sites, shapes and spins in our DFT code, on an earlier build, in which this charge is stable for some Fermi levels. That leaves out states whose carrier spreads into the host's bands. Such a search misses a lower form in about 4% of cases. r²SCAN relaxed that start, and moved the light atom (Si#1) by ±0.02 Å along three axes. The other force constants began as the perfect supercell's in r²SCAN, with guessed springs for new bonds. Those that a local mode needs were then calculated, by further moves along it, until at least 95% of it lay along calculated moves. That analysis is by our own code. To compare methods, the screened hybrid HSE06 and the GGAs PBEsol and RPBE were each set to relax the defect in that cell, and to move it there along the highest of those modes, up to three (only the highest of a degenerate set), allowing for a small change in their shape. All keep that one lattice. Each method's own would change its values. There is no dispersion term, spin–orbit coupling, temperature or zero-point expansion of the lattice.", "lab_check": "For modes of heavier atoms, r²SCAN passed a check against 45 measured lines in semiconductors, with none in an oxide. It found no mode for one. Its harmonic values of the rest were 2.0% off on average and 9% at worst, and its changes between defects in one host were 8% off, with the right sign in 269 of the 270 that were over 3%. HSE06 was about 2% off, and PBEsol and RPBE 3 to 4% too low. Over both H and heavier atoms, 45 isotope shifts were 4.6% off. Most of the measured lines were read in abstracts, reviews and tables, and no mode in a gap of the host's bands was among them.", "known_error": "In 95 defects in oxides, nitrides and other crystals with wide gaps, a cell of about twice this size changed local modes by 0.5% on average and 2.6% at most, but for one that relaxed otherwise. A 2×2×2 k-mesh changed those of about 120 defects by 0.2% on average and 3% at most. Harder PAW files at 950 eV changed 115 defects' modes by 0.5% on average and 7% at most. Moving every atom changed three defects' by at most 0.2%. A mode near a band's edge can count as local in one cell and not in another, and one can be missed if it's weakly localised, above all in a gap, or if it lies mostly on a displaced neighbour. Under 1,000 cm⁻¹ HSE06's values, which come from its forces, are now and then rough. ", "definitions": "A local mode here lies outside the perfect crystal's phonon bands (over 1% above their top, or in a gap and 2.5% clear of them), and has at least 30% of its kinetic energy on the light atoms and their neighbours. The defect's other atoms may have modes of their own, which are given apart, and only where they were calculated and lie over 2% above the bands. The point group is that of the atoms within about 3 Å of the defect, to 0.05 Å. Modes that it makes degenerate are given as one, at their mean, since the cell's shape and its k-points can split them, and can lower the point group too. Wavenumbers are harmonic unless they're called anharmonic, and are for each element's commonest isotope. Whether a mode shows in infrared absorption or Raman scattering isn't calculated. A light atom's force constants and own wavenumbers are with every other atom held, along its three principal axes, and aren't lines of a spectrum. Its quartiles are those of the wavenumbers among which its kinetic energy along that axis is shared once all atoms move. Inside the host's bands these are rough, since they rest mostly on the perfect crystal's force constants, and are no sharp lines. A small v is a vacancy.", "notes": ["In the search this charge was stable over less than 0.15 eV of Fermi levels in HSE06, so it may not occur in equilibrium."], "structure_in_r²SCAN": {"shape": "One Si lies 0.62 Å from a 7-fold site of Hf, with 3 O at 1.67 to 1.70 Å.", "point_group": "C1", "atoms_Å": {"Si#1": "0.000 0.000 0.000", "O#2": "-1.001 1.152 -0.680", "O#3": "0.302 0.467 1.594", "O#4": "1.481 0.425 -0.730"}, "largest_force_left_eV/Å": 0.005}, "electrons_in_r²SCAN": {"net_spin_μB": 1, "moments_in_the_atoms'_spheres_μB": {"Si#1": 0.34, "O#2": 0.06}, "least_gap_within_one_spin_at_the_k_point_eV": 1.84, "energies_of_other_net_spins_above_it_unrelaxed_eV": {"3 μB": 4.62}}, "top_of_the_host's_phonon_bands_in_r²SCAN": "784 cm⁻¹, from the force constants of a perfect cell of 144 sites. Those lack the long-range field of the longest longitudinal optical waves, which may lie higher, or in a gap. Without that field a gap among the optical bands can also close, and a mode in it then isn't listed.", "local_modes": [{"r²SCAN_wavenumber_cm⁻¹": 834, "degeneracy": 1, "lies": "6% above the host's phonon bands", "motion": "It mainly stretches O#2–Si#1.", "shares_of_its_kinetic_energy": {"O#2": 0.62, "Si#1": 0.2}, "moves_for_a_longest_of_1": {"Si#1": "0.25 -0.29 0.20", "O#2": "-0.66 0.67 -0.34", "O#3": "-0.04 0.05 0.02", "O#4": "0.12 0.05 -0.05"}, "changes_of_bonds_with_those_moves": {"Si#1–O#2": 1.43, "Si#1–O#3": -0.13}, "isotopes_in_r²SCAN": [{"change": "³⁰Si in place of ²⁸Si at Si#1", "wavenumber_cm⁻¹": 828, "shift_cm⁻¹": -5.5}, {"change": "¹⁸O in place of ¹⁶O at O#2", "wavenumber_cm⁻¹": 806, "shift_cm⁻¹": -28.0}], "by_method_cm⁻¹": {"r²SCAN": 834, "HSE06": 845, "PBEsol": 777, "RPBE": 784}, "methods'_range_as_%_of_their_mean": 8.3}], "light_atoms_in_r²SCAN": [{"atom": "Si#1", "neighbours_Å": {"O#2": 1.671, "O#3": 1.688, "O#4": 1.704}, "principal_axes": [{"axis": "-0.60 0.23 -0.77", "force_constant_eV/Å²": 30.7, "own_wavenumber_cm⁻¹": 546, "quartiles_cm⁻¹": [280, 420, 780]}, {"axis": "-0.70 0.33 0.64", "force_constant_eV/Å²": 25.7, "own_wavenumber_cm⁻¹": 499, "quartiles_cm⁻¹": [290, 350, 690]}, {"axis": "-0.40 -0.92 0.03", "force_constant_eV/Å²": 18.4, "own_wavenumber_cm⁻¹": 423, "quartiles_cm⁻¹": [240, 370, 430]}]}], "bonds_by_method_Å": {"mean from Si#1 to O#2, O#3 and O#4": {"r²SCAN": 1.688, "HSE06": 1.683, "PBEsol": 1.711, "RPBE": 1.716}}, "host_crystal": {"primitive_cell_Å": ["0.0000 5.0511 0.0000", "-0.0077 0.0000 5.0781", "5.2654 0.0000 -0.0080"], "supercell_matrices": {"96 sites": [[0, 0, 2], [1, 2, 0], [-2, 0, 1]]}}, "run_times": ["r²SCAN relaxation, force constants and local modes, in VASP, in the small cell (96 atoms): 11,304 s on 16 vCPUs (Intel Xeon).", "HSE06 relaxation and displacements, in VASP, in the small cell (96 atoms): 13,771 s on 32 vCPUs (AMD EPYC).", "PBEsol relaxation and displacements, in VASP, in the small cell (96 atoms): 2,477 s on 16 vCPUs (Intel Xeon).", "RPBE relaxation and displacements, in VASP, in the small cell (96 atoms): 3,087 s on 16 vCPUs (AMD EPYC).", "r²SCAN single point at another spin, in VASP, in the small cell (96 atoms): 576 s on 16 vCPUs (AMD EPYC)."]}